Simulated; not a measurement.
{"material": "P4₂/mnm RuO₂(110) on P4/nmm SnO(001)", "family": "metals on semiconductors and insulators", "design": {"substrate": "SnO", "film": "RuO2", "fit": 1}, "method": "One abrupt interface between two stoichiometric slabs in vacuum, at 0 K, with the film strained to the substrate. Indices are on the axes of each space group's standard setting. Each crystal was relaxed beforehand in r²SCAN+rVV10 in VASP. The learned potential PET-MAD ranked its faces and endings, and with D3 chose the arrangement, and but for magnetic metals and some other magnets set the film's thinning and inner displacements and each slab's far face, which DFT holds as they are. r²SCAN+rVV10 in our DFT code (PAW, 480 eV, dipole correction) relaxed up to 6 Å on each side of the interface, and the same atoms of each slab alone, for up to three pairs of endings. The values are those of the pair with the highest work of separation less the cost of its two cuts, which is the potential's less what the bare slabs gain in DFT. Band edges are those of the unstrained bulk crystals in HSE06, plus any spin–orbit shift from r²SCAN in VASP, lined up by the atoms' potentials in each slab's middle, and followed to the interface along any field there.", "check_against_measurements": {"summary": "The barriers were compared with published measurements on 249 pairs, whatever face was measured and with a pair's two barriers related by its measured gap, and were 0.45 eV off for electrons and 0.53 for holes (root mean square), with the largest misses on wide gaps. Their differences between two substrates under one metal beat predicting none, though for electrons only narrowly without the gaps of over 5 eV, but those between two metals on one substrate didn't: they were 0.44 eV off against 0.38, though 70% of those measured at 0.2 eV or more had the right sign. The works were compared with those of 62 pairs, mostly from liquid drops on ceramics or glass and then raised by 28% (the median by which the solid metals' calculated surface energies exceed their liquids' measured surface tensions), and were 0.76 J/m² too high on average, most of all on nitrides, SiC and diamond, and their differences were worse than predicting none (1.04 against 0.54 J/m²). The dipole is unchecked. Where two metals' barriers were calculated to differ by 0.65 eV or more, the measured difference was typically a third of that, so a ranking of metals is the calculation's, and may not hold in real contacts. The 25 electron barriers that were calculated at 0.6 eV or less, with 1.5 eV or more for holes, were 0.5 eV too low on average. About a fifth of the library was added after this comparison: most of its magnets, ordered alloys and semimetals, every crystal of over 24 atoms, and those with Pr, Nd or a noble gas. Eleven electron barriers with those metals, seven of them Cr's, were then 0.77 eV off, or 0.43 without Cr on BN, which was 2.2 eV too low. Three more were stopped unfinished.", "properties": {"electron barrier": {"bar": "missed, with an error in a change of substrate of 0.63 eV, against a bar of 0.40 and 1.31 for predicting no change", "least_change_taken_as_resolved": "0.65 eV"}, "hole barrier": {"bar": "missed, with an error in a change of substrate of 0.80 eV, against a bar of 0.40 and 1.71 for predicting no change", "least_change_taken_as_resolved": "0.8 eV"}}, "failed": {"a barrier's change between two metals on one substrate": "an error of 0.44 eV, against a bar of 0.40 and 0.38 for predicting no change", "work of separation": "an error in a change of 1.04 J/m², against a bar of 0.45 and 0.54 for predicting no change"}}, "known_limit": "Against measurements of liquid metals on crystals with a gap, this method's works of separation did worse than predicting no change. They are those of ideal, clean faces, and can be many times the measured ones, above all on diamond, SiC and nitrides.", "warnings": ["Nothing tests how far the two crystals would react in time, or whether this interface could be grown. Other faces, endings or oxygen contents can give very different values."], "caution": "Some of these results are doubtful; see the notes after them.", "substrate": {"formula": "SnO", "space_group": "P4/nmm", "lattice_lengths_A": [3.797, 3.797, 4.771], "face": "(001)", "cells_in_the_ending": 1, "outer_planes_before_relaxing": "Sn, O₂ at 1.2 Å, Sn at 2.3 Å", "on_the_relaxed_bare_face": "each element's outermost atom lies at a depth of 0.0 Å for Sn and 1.2 Å for O", "hse06_gap_eV": 0.24, "r2scan_rvv10_gap_without_spin_orbit_coupling_eV": -0.01, "spin_orbit_coupling_included": true, "bare_ionisation_energy_eV": 4.36, "bare_electron_affinity_eV": 4.12}, "film": {"formula": "RuO2", "space_group": "P4_2/mnm", "lattice_lengths_A": [4.469, 4.469, 3.11], "face": "(110)", "cells_in_the_ending": 1, "outer_planes_before_relaxing": "O, Ru₂O₂ at 1.2 Å, O at 2.5 Å", "on_the_relaxed_bare_face": "each element's outermost atom lies at a depth of 0.0 Å for O and 1.2 Å for Ru", "note": "The lattice lengths are the unstrained crystal's, and the bare levels the strained film's.", "bare_work_function_eV": 5.85}, "fit": "4 cells of RuO₂(110) on 5 of SnO(001), with [1-1-2] along [120], in 72.1 Å² and 196 atoms; the film is strained by −3.5% and −5.0% in the plane and +1.8% along its normal", "values": {"electron_barrier_eV": -0.05, "hole_barrier_eV": 0.29, "work_of_separation_J_per_m2": 1.28, "shortest_distance_across_A": 2.0, "interface_dipole_eV": 1.78}, "standard_errors": {"electron_barrier_eV": 0.2, "hole_barrier_eV": 0.2, "interface_dipole_eV": 0.2}, "definitions": {"electron_barrier_eV": "The substrate's conduction edge less the Fermi level.", "hole_barrier_eV": "The Fermi level less the substrate's valence edge.", "work_of_separation_J_per_m2": "The energy to part the interface into two relaxed slabs, with the film still strained.", "shortest_distance_across_A": "The shortest distance between an atom of the substrate and one of the film.", "interface_dipole_eV": "How far joining raises the film's levels against the substrate's, from where a common vacuum level puts them.", "standard_errors": "Rough allowances for tied endings, a field in a slab, charge in r²SCAN's bands or a semimetal's gap on the k-mesh. They aren't statistical, and leave out the method's own error."}, "search": ["the learned potential PET-MAD, with D3's dispersion, relaxed 32 placings, and has a work of separation of 1.24 J/m² for this one", "SnO ends, before relaxing and in one cell of its face, in Sn, O₂ at 1.2 Å, Sn at 2.3 Å", "RuO₂ ends, before relaxing and in one cell of its face, in O, Ru₂O₂ at 1.2 Å, O at 2.5 Å"], "other_endings": [], "bonding": "shortest distance across 2.00 Å (O–Sn, the film's atom first); contacts within 1.17 times their covalent radii and 0.7 Å of both atoms' shortest: O–Sn 9.7 per nm² at 2.00–2.29 Å, Ru–Sn 2.8 per nm² at 2.75–2.87 Å", "structure": {"cell_A": [[3.797, 7.594, 0.0], [-7.594, 3.797, 0.0], [0.0, 0.0, 50.4]], "symbols": "Sn O O Sn Sn O O Sn Sn O O Sn Sn O O Sn Sn O O Sn Sn O O Sn Sn O O Sn Sn O O Sn Sn O O Sn Sn O O Sn Sn O O Sn Sn O O Sn Sn O O Sn Sn O O Sn Sn O O Sn Sn O O Sn Sn O O Sn Sn O O Sn Sn O O Sn Sn O O Sn Sn O O Sn Sn O O Sn Sn O O Sn Sn O O Sn Sn O O Sn O Ru Ru O O O O Ru Ru O O O O Ru Ru O O O O Ru Ru O O O O Ru Ru O O O O Ru Ru O O O O Ru Ru O O O O Ru Ru O O O O Ru Ru O O O O Ru Ru O O O O Ru Ru O O O O Ru Ru O O O O Ru Ru O O O O Ru Ru O O O O Ru Ru O O O O Ru Ru O O O", "substrate_atoms": 100, "positions_from_the_learned_potential_A": [[-3.8, 5.7, 7.57], [-3.8, 3.8, 8.73], [-1.9, 5.7, 8.73], [-1.9, 3.8, 9.88], [-3.8, 5.7, 12.47], [-3.8, 3.8, 13.63], [-1.9, 5.7, 13.63], [-1.9, 3.8, 14.78], [-3.8, 5.7, 17.24], [-3.8, 3.8, 18.4], [-1.9, 5.7, 18.4], [-1.9, 3.8, 19.55], [-3.8, 5.7, 22.02], [-3.8, 3.8, 23.17], [-1.9, 5.7, 23.17], [-1.9, 3.8, 24.32], [-3.75, 5.69, 26.91], [-3.79, 3.69, 28.07], [-1.87, 5.72, 28.12], [-1.92, 3.66, 28.97], [-3.8, 9.5, 7.57], [-3.8, 7.6, 8.73], [-1.9, 9.5, 8.73], [-1.9, 7.6, 9.88], [-3.8, 9.49, 12.47], [-3.8, 7.59, 13.63], [-1.9, 9.49, 13.63], [-1.9, 7.59, 14.78], [-3.8, 9.49, 17.24], [-3.8, 7.59, 18.4], [-1.9, 9.49, 18.4], [-1.9, 7.59, 19.55], [-3.8, 9.49, 22.02], [-3.8, 7.59, 23.17], [-1.9, 9.49, 23.17], [-1.9, 7.59, 24.32], [-3.87, 9.46, 26.93], [-3.81, 7.56, 28.0], [-2.01, 9.52, 28.11], [-1.94, 7.68, 29.29], [-0.0, 1.9, 7.57], [-0.01, 0.0, 8.73], [-5.7, 5.7, 8.73], [-5.7, 3.8, 9.88], [-0.0, 1.9, 12.47], [0.0, 0.0, 13.63], [-5.7, 5.7, 13.63], [-5.7, 3.8, 14.78], [-0.0, 1.9, 17.24], [0.0, 0.0, 18.4], [-5.7, 5.7, 18.4], [-5.7, 3.8, 19.55], [-0.0, 1.9, 22.02], [0.0, 0.0, 23.17], [-5.7, 5.7, 23.17], [-5.7, 3.8, 24.32], [0.09, 1.92, 26.79], [-0.01, 0.11, 28.02], [-5.62, 5.63, 28.08], [-5.77, 3.78, 29.21], [-0.0, 5.7, 7.57], [-0.01, 3.8, 8.73], [1.89, 5.7, 8.73], [1.89, 3.8, 9.88], [-0.0, 5.7, 12.47], [-0.0, 3.8, 13.63], [1.9, 5.7, 13.63], [1.9, 3.8, 14.78], [-0.0, 5.7, 17.24], [-0.0, 3.8, 18.4], [1.9, 5.7, 18.4], [1.9, 3.8, 19.55], [-0.0, 5.7, 22.02], [-0.0, 3.8, 23.17], [1.9, 5.7, 23.17], [1.9, 3.8, 24.32], [0.04, 5.71, 27.01], [-0.06, 3.76, 28.07], [1.9, 5.68, 28.24], [-5.58, 7.47, 29.31], [-3.8, 1.9, 7.57], [-0.01, 7.6, 8.73], [-1.9, 1.9, 8.73], [1.89, 7.6, 9.88], [-0.0, 9.49, 12.47], [-0.0, 7.59, 13.63], [-1.9, 1.9, 13.63], [1.9, 7.59, 14.78], [-0.0, 9.49, 17.24], [-0.0, 7.59, 18.4], [-1.9, 1.9, 18.4], [1.9, 7.59, 19.55], [-0.0, 9.49, 22.02], [-0.0, 7.59, 23.17], [-1.9, 1.9, 23.17], [1.9, 7.59, 24.32], [-0.06, 9.45, 26.82], [0.13, 7.66, 28.11], [-1.89, 1.9, 27.71], [1.96, 7.72, 29.1], [1.24, 2.91, 42.83], [-3.69, 7.59, 41.47], [-6.06, 5.22, 41.7], [-4.32, 5.8, 41.4], [-2.14, 6.52, 41.9], [0.98, 2.82, 40.36], [-3.51, 7.65, 39.61], [1.15, 2.88, 38.42], [-3.1, 6.2, 38.35], [-1.36, 6.79, 38.32], [-4.85, 5.62, 38.46], [-3.58, 7.63, 37.1], [1.17, 2.88, 36.44], [-3.59, 7.63, 35.14], [-5.95, 5.24, 35.16], [-4.21, 5.84, 35.19], [-2.01, 6.57, 35.11], [1.17, 2.88, 33.91], [-3.69, 7.59, 33.18], [1.11, 2.92, 31.97], [-3.21, 6.14, 31.97], [-1.47, 6.71, 32.02], [-4.94, 5.59, 31.82], [-3.68, 7.6, 30.58], [-5.4, 3.86, 42.83], [-2.74, 4.74, 41.47], [-1.31, 9.97, 41.7], [-3.37, 2.95, 41.4], [-1.19, 3.68, 41.9], [-5.67, 3.76, 40.36], [-2.56, 4.8, 39.61], [-5.49, 3.83, 38.42], [-2.15, 3.36, 38.35], [-0.41, 3.94, 38.32], [-3.91, 2.77, 38.46], [-2.63, 4.78, 37.1], [-5.48, 3.83, 36.44], [-2.64, 4.77, 35.16], [-1.21, 9.99, 35.14], [-3.26, 2.99, 35.21], [-1.06, 3.72, 35.14], [-5.45, 3.83, 33.87], [-2.75, 4.71, 33.22], [-5.55, 3.78, 31.89], [-2.2, 3.31, 32.01], [-0.46, 4.02, 32.07], [-3.94, 2.71, 31.73], [-2.58, 4.67, 30.55], [-0.66, 8.6, 42.83], [-1.8, 1.89, 41.47], [-0.36, 7.12, 41.7], [1.38, 7.7, 41.4], [-0.24, 0.83, 41.9], [-0.92, 8.51, 40.36], [-1.61, 1.95, 39.61], [-0.75, 8.57, 38.42], [2.59, 8.1, 38.35], [0.54, 1.09, 38.32], [0.84, 7.52, 38.46], [-1.68, 1.93, 37.1], [-0.73, 8.58, 36.44], [-1.69, 1.93, 35.18], [-0.26, 7.17, 35.18], [1.49, 7.73, 35.22], [-0.11, 0.88, 35.14], [-0.64, 8.59, 33.85], [-1.8, 1.89, 33.26], [-0.74, 8.47, 31.85], [2.52, 8.14, 31.95], [0.46, 1.11, 32.03], [0.82, 7.44, 31.08], [-1.63, 1.99, 30.26], [0.29, 5.75, 42.83], [2.95, 6.64, 41.47], [0.58, 4.27, 41.7], [2.33, 4.85, 41.4], [-3.09, 9.37, 41.9], [0.03, 5.66, 40.36], [3.14, 6.7, 39.61], [0.2, 5.73, 38.42], [-4.05, 9.05, 38.35], [-2.31, 9.64, 38.32], [1.79, 4.67, 38.46], [3.06, 6.68, 37.1], [0.22, 5.73, 36.44], [3.06, 6.68, 35.15], [0.69, 4.3, 35.18], [2.44, 4.89, 35.18], [-2.96, 9.42, 35.09], [0.26, 5.77, 33.94], [2.98, 6.7, 33.19], [0.18, 5.81, 32.06], [-4.08, 9.08, 31.95], [-2.3, 9.54, 31.99], [1.75, 4.75, 31.91], [3.19, 6.84, 30.51]], "relaxed_positions_A": [[-3.8, 5.7, 7.57], [-3.8, 3.8, 8.73], [-1.9, 5.7, 8.73], [-1.9, 3.8, 9.88], [-3.8, 5.7, 12.47], [-3.8, 3.8, 13.63], [-1.9, 5.7, 13.63], [-1.9, 3.8, 14.78], [-3.8, 5.7, 17.24], [-3.8, 3.8, 18.4], [-1.9, 5.7, 18.4], [-1.9, 3.8, 19.55], [-3.8, 5.7, 22.02], [-3.8, 3.8, 23.17], [-1.9, 5.7, 23.17], [-1.9, 3.8, 24.32], [-3.78, 5.68, 26.87], [-3.81, 3.68, 28.03], [-1.87, 5.65, 28.0], [-1.92, 3.67, 28.92], [-3.8, 9.5, 7.57], [-3.8, 7.6, 8.73], [-1.9, 9.5, 8.73], [-1.9, 7.6, 9.88], [-3.8, 9.49, 12.47], [-3.8, 7.59, 13.63], [-1.9, 9.49, 13.63], [-1.9, 7.59, 14.78], [-3.8, 9.49, 17.24], [-3.8, 7.59, 18.4], [-1.9, 9.49, 18.4], [-1.9, 7.59, 19.55], [-3.8, 9.49, 22.02], [-3.8, 7.59, 23.17], [-1.9, 9.49, 23.17], [-1.9, 7.59, 24.32], [-3.88, 9.45, 26.92], [-3.82, 7.54, 27.99], [-2.04, 9.53, 28.06], [-1.98, 7.65, 29.28], [-0.0, 1.9, 7.57], [-0.01, 0.0, 8.73], [-5.7, 5.7, 8.73], [-5.7, 3.8, 9.88], [0.0, 1.9, 12.47], [0.0, 0.0, 13.63], [-5.7, 5.7, 13.63], [-5.7, 3.8, 14.78], [0.0, 1.9, 17.24], [0.0, 0.0, 18.4], [-5.7, 5.7, 18.4], [-5.7, 3.8, 19.55], [0.0, 1.9, 22.02], [0.0, 0.0, 23.17], [-5.7, 5.7, 23.17], [-5.7, 3.8, 24.32], [0.1, 1.94, 26.77], [-0.03, 0.12, 27.97], [-5.63, 5.62, 28.04], [-5.76, 3.78, 29.17], [-0.0, 5.7, 7.57], [-0.01, 3.8, 8.73], [1.89, 5.7, 8.73], [1.89, 3.8, 9.88], [0.0, 5.7, 12.47], [0.0, 3.8, 13.63], [1.9, 5.7, 13.63], [1.9, 3.8, 14.78], [0.0, 5.7, 17.24], [0.0, 3.8, 18.4], [1.9, 5.7, 18.4], [1.9, 3.8, 19.55], [0.0, 5.7, 22.02], [0.0, 3.8, 23.17], [1.9, 5.7, 23.17], [1.9, 3.8, 24.32], [0.08, 5.7, 26.98], [-0.01, 3.76, 28.05], [1.93, 5.67, 28.26], [-5.61, 7.46, 29.32], [-3.8, 1.9, 7.57], [-0.01, 7.6, 8.73], [-1.9, 1.9, 8.73], [1.89, 7.6, 9.88], [0.0, 9.49, 12.47], [0.0, 7.59, 13.63], [-1.9, 1.9, 13.63], [1.9, 7.59, 14.78], [0.0, 9.49, 17.24], [0.0, 7.59, 18.4], [-1.9, 1.9, 18.4], [1.9, 7.59, 19.55], [0.0, 9.49, 22.02], [0.0, 7.59, 23.17], [-1.9, 1.9, 23.17], [1.9, 7.59, 24.32], [-0.06, 9.46, 26.78], [0.21, 7.66, 27.99], [-1.88, 1.96, 27.61], [1.99, 7.76, 29.08], [1.21, 2.93, 42.84], [-3.73, 7.61, 41.48], [-6.09, 5.24, 41.7], [-4.35, 5.82, 41.41], [-2.17, 6.54, 41.91], [0.94, 2.83, 40.37], [-3.54, 7.67, 39.62], [1.12, 2.9, 38.43], [-3.13, 6.22, 38.36], [-1.39, 6.81, 38.32], [-4.89, 5.64, 38.47], [-3.61, 7.65, 37.11], [1.14, 2.9, 36.45], [-3.61, 7.65, 35.16], [-5.98, 5.27, 35.15], [-4.24, 5.85, 35.17], [-2.03, 6.59, 35.13], [1.11, 2.9, 33.89], [-3.68, 7.63, 33.19], [1.08, 2.97, 31.94], [-3.21, 6.18, 31.96], [-1.47, 6.76, 31.97], [-4.96, 5.63, 31.85], [-3.71, 7.64, 30.58], [-5.44, 3.87, 42.84], [-2.78, 4.76, 41.48], [-1.35, 9.98, 41.7], [-3.4, 2.97, 41.41], [-1.23, 3.69, 41.91], [-5.7, 3.78, 40.37], [-2.59, 4.82, 39.62], [-5.52, 3.85, 38.43], [-2.18, 3.37, 38.36], [-0.44, 3.96, 38.32], [-3.94, 2.79, 38.47], [-2.66, 4.8, 37.11], [-5.51, 3.85, 36.45], [-2.66, 4.8, 35.17], [-1.23, 10.02, 35.15], [-3.29, 3.01, 35.21], [-1.08, 3.75, 35.16], [-5.5, 3.85, 33.88], [-2.73, 4.76, 33.22], [-5.56, 3.81, 31.9], [-2.16, 3.36, 32.0], [-0.45, 4.15, 31.96], [-3.91, 2.77, 31.79], [-2.6, 4.69, 30.51], [-0.69, 8.62, 42.84], [-1.83, 1.91, 41.48], [-0.4, 7.14, 41.7], [1.35, 7.72, 41.41], [-0.28, 0.85, 41.91], [-0.96, 8.53, 40.37], [-1.64, 1.97, 39.62], [-0.78, 8.59, 38.43], [2.56, 8.12, 38.36], [0.51, 1.11, 38.32], [0.81, 7.54, 38.47], [-1.71, 1.95, 37.11], [-0.76, 8.6, 36.45], [-1.71, 1.95, 35.19], [-0.28, 7.18, 35.18], [1.46, 7.75, 35.18], [-0.13, 0.9, 35.16], [-0.71, 8.61, 33.88], [-1.78, 1.95, 33.26], [-0.64, 8.49, 31.91], [2.44, 8.14, 31.97], [0.41, 1.13, 31.98], [0.79, 7.51, 30.87], [-1.64, 2.03, 30.19], [0.26, 5.77, 42.84], [2.92, 6.66, 41.48], [0.55, 4.29, 41.7], [2.3, 4.87, 41.41], [-3.12, 9.39, 41.91], [-0.01, 5.68, 40.37], [3.1, 6.72, 39.62], [0.17, 5.74, 38.43], [-4.08, 9.07, 38.36], [-2.34, 9.65, 38.32], [1.76, 4.69, 38.47], [3.03, 6.7, 37.11], [0.19, 5.75, 36.45], [3.04, 6.7, 35.16], [0.67, 4.32, 35.17], [2.41, 4.91, 35.16], [-2.97, 9.44, 35.12], [0.18, 5.75, 33.95], [3.02, 6.72, 33.21], [0.25, 5.97, 32.05], [-4.06, 9.12, 31.96], [-2.26, 9.53, 31.95], [1.76, 4.79, 31.93], [3.16, 6.86, 30.52]], "largest_force_eV_per_A": 0.15}, "notes_on_the_results": {"warnings": ["r²SCAN all but closes SnO's gap, so its edges are less sure.", "The Fermi level has reached r²SCAN's own conduction band, whose carriers hold it back, so the barriers are less sure. The edges are read just behind the relaxed atoms.", "A negative barrier's size isn't reliable, since the edges were corrected after the charge had settled, and the k-mesh misses the band's extremum. It means that there is little or no barrier, and that the other is about the gap."]}, "run_times": ["structure search with the learned potential PET-MAD and D3 (196 atoms): 436 s on 16 vCPUs (AMD EPYC).", "r²SCAN+rVV10 potentials and edges of a bulk crystal in our DFT code (4 atoms): 7 s on 16 vCPUs (Intel Xeon).", "HSE06 band edges of a bulk crystal in our DFT code (4 atoms): 8 s on 16 vCPUs (AMD EPYC).", "r²SCAN+rVV10 relaxation of a slab in our DFT code, 3 runs (96 to 196 atoms): 86 to 1,235 s each on 16 vCPUs (AMD EPYC).", "r²SCAN+rVV10 single point of a slab in our DFT code (196 atoms): 355 s on 60 vCPUs (Intel Xeon).", "r²SCAN+rVV10 single point of a slab in our DFT code, 2 runs (96 to 100 atoms): 105 to 112 s each on 16 vCPUs (AMD EPYC)."]}